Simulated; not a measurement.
{"material": "R-3m Bi(01-12) on 4H SiC(11-20)", "family": "metals on semiconductors and insulators", "design": {"substrate": "SiC 4H", "film": "Bi", "fit": 1}, "method": "One abrupt interface between two stoichiometric slabs in vacuum, at 0 K, with the film strained to the substrate. Indices are on the axes of each space group's standard setting. Each crystal was relaxed beforehand in r²SCAN+rVV10 in VASP. The learned potential PET-MAD ranked its faces and endings, and with D3 chose the arrangement, and but for magnetic metals and some other magnets set the film's thinning and inner displacements and each slab's far face, which DFT holds as they are. r²SCAN+rVV10 in our DFT code (PAW, 480 eV, dipole correction) relaxed up to 6 Å on each side of the interface, and the same atoms of each slab alone, for up to three pairs of endings. The values are those of the pair with the highest work of separation less the cost of its two cuts, which is the potential's less what the bare slabs gain in DFT. Band edges are those of the unstrained bulk crystals in HSE06, plus any spin–orbit shift from r²SCAN in VASP, lined up by the atoms' potentials in each slab's middle, and followed to the interface along any field there.", "check_against_measurements": {"summary": "The barriers were compared with published measurements on 249 pairs, whatever face was measured and with a pair's two barriers related by its measured gap, and were 0.45 eV off for electrons and 0.53 for holes (root mean square), with the largest misses on wide gaps. Their differences between two substrates under one metal beat predicting none, though for electrons only narrowly without the gaps of over 5 eV, but those between two metals on one substrate didn't: they were 0.44 eV off against 0.38, though 70% of those measured at 0.2 eV or more had the right sign. The works were compared with those of 62 pairs, mostly from liquid drops on ceramics or glass and then raised by 28% (the median by which the solid metals' calculated surface energies exceed their liquids' measured surface tensions), and were 0.76 J/m² too high on average, most of all on nitrides, SiC and diamond, and their differences were worse than predicting none (1.04 against 0.54 J/m²). The dipole is unchecked. Where two metals' barriers were calculated to differ by 0.65 eV or more, the measured difference was typically a third of that, so a ranking of metals is the calculation's, and may not hold in real contacts. The 25 electron barriers that were calculated at 0.6 eV or less, with 1.5 eV or more for holes, were 0.5 eV too low on average. About a fifth of the library was added after this comparison: most of its magnets, ordered alloys and semimetals, every crystal of over 24 atoms, and those with Pr, Nd or a noble gas. Eleven electron barriers with those metals, seven of them Cr's, were then 0.77 eV off, or 0.43 without Cr on BN, which was 2.2 eV too low. Three more were stopped unfinished.", "properties": {"electron barrier": {"bar": "missed, with an error in a change of substrate of 0.63 eV, against a bar of 0.40 and 1.31 for predicting no change", "least_change_taken_as_resolved": "0.65 eV"}, "hole barrier": {"bar": "missed, with an error in a change of substrate of 0.80 eV, against a bar of 0.40 and 1.71 for predicting no change", "least_change_taken_as_resolved": "0.8 eV"}}, "failed": {"a barrier's change between two metals on one substrate": "an error of 0.44 eV, against a bar of 0.40 and 0.38 for predicting no change", "work of separation": "an error in a change of 1.04 J/m², against a bar of 0.45 and 0.54 for predicting no change"}}, "known_limit": "Against measurements of liquid metals on crystals with a gap, this method's works of separation did worse than predicting no change. They are those of ideal, clean faces, and can be many times the measured ones, above all on diamond, SiC and nitrides.", "warnings": ["So thin a slab of Bi(01-12) tends to pair its four planes into two bilayers, and then lacks the bulk's interior.", "Nothing tests how far the two crystals would react in time, or whether this interface could be grown. Other faces, endings or oxygen contents can give very different values."], "caution": "Some of these results are doubtful; see the notes after them.", "substrate": {"formula": "SiC", "space_group": "P6_3mc (4H)", "lattice_lengths_A": [3.074, 3.074, 10.063], "face": "(11-20)", "cells_in_the_ending": 1, "outer_planes_before_relaxing": "Si₄C₄, Si₄C₄ at 1.5 Å", "on_the_relaxed_bare_face": "each element's outermost atom lies at a depth of 0.0 Å for C and 0.2 Å for Si", "hse06_gap_eV": 3.14, "r2scan_rvv10_gap_without_spin_orbit_coupling_eV": 2.57, "spin_orbit_coupling_included": false, "bare_ionisation_energy_eV": 6.57, "bare_electron_affinity_eV": 3.43}, "film": {"formula": "Bi", "space_group": "R-3m", "lattice_lengths_A": [4.524, 4.524, 12.052], "face": "(01-12)", "cells_in_the_ending": 1, "outer_planes_before_relaxing": "Bi₂, Bi₂ at 3.4 Å", "note": "The lattice lengths are the unstrained crystal's, and the bare levels the strained film's.", "bare_work_function_eV": 4.04}, "fit": "5 cells of Bi(01-12) on 2 of SiC(11-20), with [4-3-11] along [0001], in 107.2 Å² and 232 atoms; the film is strained by +2.0% and −3.1% in the plane and +0.5% along its normal", "values": {"electron_barrier_eV": 1.61, "hole_barrier_eV": 1.53, "work_of_separation_J_per_m2": 1.2, "shortest_distance_across_A": 2.3, "interface_dipole_eV": -1.01}, "standard_errors": {}, "definitions": {"electron_barrier_eV": "The substrate's conduction edge less the Fermi level.", "hole_barrier_eV": "The Fermi level less the substrate's valence edge.", "work_of_separation_J_per_m2": "The energy to part the interface into two relaxed slabs, with the film still strained.", "shortest_distance_across_A": "The shortest distance between an atom of the substrate and one of the film.", "interface_dipole_eV": "How far joining raises the film's levels against the substrate's, from where a common vacuum level puts them."}, "search": ["the learned potential PET-MAD, with D3's dispersion, relaxed 32 placings, and has a work of separation of 1.13 J/m² for this one", "SiC ends, before relaxing and in one cell of its face, in Si₄C₄, Si₄C₄ at 1.5 Å", "Bi ends, before relaxing and in one cell of its face, in Bi₂, Bi₂ at 3.4 Å"], "other_endings": [], "bonding": "shortest distance across 2.30 Å (Bi–C, the film's atom first); contacts within 1.17 times their covalent radii and 0.7 Å of both atoms' shortest: Bi–C 6.5 per nm² at 2.30–2.57 Å, Bi–Si 6.5 per nm² at 2.72–2.94 Å", "structure": {"cell_A": [[0.0, 10.063, 0.0], [-10.649, 0.0, 0.0], [0.0, 0.0, 43.2]], "symbols": "Si Si Si Si C C C C Si Si Si Si C C C C Si Si Si Si C C C C Si Si Si Si C C C C Si Si Si Si C C C C Si Si Si Si C C C C Si Si Si Si C C C C Si Si Si Si C C C C Si Si Si Si C C C C Si Si Si Si C C C C Si Si Si Si C C C C Si Si Si Si C C C C Si Si Si Si C C C C Si Si Si Si C C C C Si Si Si Si C C C C Si Si Si Si C C C C Si Si Si Si C C C C Si Si Si Si C C C C Si Si Si Si C C C C Si Si Si Si C C C C Si Si Si Si C C C C Si Si Si Si C C C C Si Si Si Si C C C C Si Si Si Si C C C C Bi Bi Bi Bi Bi Bi Bi Bi Bi Bi Bi Bi Bi Bi Bi Bi Bi Bi Bi Bi Bi Bi Bi Bi Bi Bi Bi Bi Bi Bi Bi Bi Bi Bi Bi Bi Bi Bi Bi Bi", "substrate_atoms": 192, "positions_from_the_learned_potential_A": [[-2.47, 0.12, 7.25], [-2.86, 5.15, 7.26], [-4.24, 2.62, 7.28], [-1.08, 7.65, 7.28], [-2.68, 1.85, 7.01], [-2.65, 6.88, 7.02], [-4.42, 4.35, 7.09], [-0.91, 9.38, 7.09], [-5.31, 10.05, 8.53], [-5.35, 5.02, 8.53], [-1.78, 2.51, 8.5], [-3.55, 7.54, 8.5], [-5.35, 1.87, 8.55], [-5.3, 6.9, 8.55], [-1.77, 4.39, 8.55], [-3.56, 9.42, 8.55], [-2.65, 10.06, 10.11], [-2.68, 5.03, 10.11], [-4.44, 2.52, 10.12], [-0.89, 7.55, 10.12], [-2.66, 1.89, 10.09], [-2.67, 6.92, 10.09], [-4.45, 4.41, 10.1], [-0.87, 9.44, 10.1], [-5.32, 10.06, 11.64], [-5.33, 5.03, 11.64], [-1.78, 2.51, 11.63], [-3.55, 7.54, 11.63], [-5.33, 1.88, 11.64], [-5.32, 6.91, 11.64], [-1.78, 4.41, 11.64], [-3.55, 9.44, 11.64], [-2.66, 10.06, 13.17], [-2.66, 5.03, 13.17], [-4.44, 2.52, 13.17], [-0.89, 7.55, 13.17], [-2.66, 1.88, 13.17], [-2.66, 6.92, 13.17], [-4.44, 4.41, 13.17], [-0.89, 9.44, 13.17], [-5.32, 10.06, 14.71], [-5.32, 5.03, 14.71], [-1.77, 2.52, 14.71], [-3.55, 7.55, 14.71], [-5.32, 1.88, 14.71], [-5.32, 6.92, 14.71], [-1.77, 4.41, 14.71], [-3.55, 9.44, 14.71], [-2.66, 10.06, 16.25], [-2.66, 5.03, 16.25], [-4.44, 2.52, 16.25], [-0.89, 7.55, 16.25], [-2.66, 1.88, 16.25], [-2.66, 6.92, 16.25], [-4.44, 4.41, 16.25], [-0.89, 9.44, 16.25], [-5.32, 10.06, 17.78], [-5.32, 5.03, 17.78], [-1.77, 2.52, 17.78], [-3.55, 7.55, 17.78], [-5.32, 1.88, 17.78], [-5.32, 6.92, 17.78], [-1.77, 4.41, 17.78], [-3.55, 9.44, 17.78], [-2.66, 10.06, 19.32], [-2.66, 5.03, 19.32], [-4.43, 2.52, 19.32], [-0.89, 7.55, 19.32], [-2.66, 1.88, 19.31], [-2.66, 6.92, 19.32], [-4.43, 4.41, 19.32], [-0.89, 9.44, 19.33], [-5.32, 0.0, 20.85], [-5.31, 5.03, 20.85], [-1.78, 2.52, 20.84], [-3.56, 7.55, 20.85], [-5.32, 1.89, 20.85], [-5.33, 6.92, 20.88], [-1.77, 4.42, 20.85], [-3.55, 9.44, 20.86], [-2.68, 0.01, 22.41], [-2.65, 5.02, 22.43], [-4.45, 2.52, 22.42], [-0.9, 7.53, 22.39], [-2.68, 1.88, 22.36], [-2.66, 6.93, 22.38], [-4.41, 4.41, 22.38], [-0.9, 9.42, 22.45], [-5.41, 0.11, 23.86], [-5.3, 5.07, 23.89], [-1.74, 2.49, 23.86], [-3.53, 7.65, 23.88], [-5.36, 1.92, 23.88], [-5.23, 6.92, 23.94], [-1.72, 4.31, 23.85], [-3.65, 9.51, 23.91], [-7.8, 0.12, 7.25], [-8.18, 5.15, 7.26], [-9.57, 2.62, 7.28], [-6.41, 7.65, 7.28], [-8.0, 1.85, 7.01], [-7.97, 6.88, 7.02], [-9.75, 4.35, 7.09], [-6.23, 9.38, 7.09], [-10.63, 10.05, 8.53], [-0.02, 5.02, 8.53], [-7.1, 2.51, 8.5], [-8.87, 7.54, 8.5], [-0.02, 1.87, 8.55], [-10.63, 6.9, 8.55], [-7.1, 4.39, 8.55], [-8.88, 9.42, 8.55], [-7.98, 10.06, 10.11], [-8.0, 5.03, 10.11], [-9.76, 2.52, 10.12], [-6.21, 7.55, 10.12], [-7.98, 1.89, 10.09], [-7.99, 6.92, 10.09], [-9.78, 4.41, 10.1], [-6.2, 9.44, 10.1], [-10.65, 10.06, 11.64], [-0.0, 5.03, 11.64], [-7.1, 2.51, 11.63], [-8.87, 7.54, 11.63], [-0.0, 1.88, 11.64], [-10.65, 6.91, 11.64], [-7.1, 4.41, 11.64], [-8.87, 9.44, 11.64], [-7.99, 10.06, 13.17], [-7.99, 5.03, 13.17], [-9.76, 2.52, 13.17], [-6.21, 7.55, 13.17], [-7.99, 1.88, 13.17], [-7.99, 6.92, 13.17], [-9.76, 4.41, 13.17], [-6.21, 9.44, 13.17], [-10.65, 10.06, 14.71], [-10.65, 5.03, 14.71], [-7.1, 2.52, 14.71], [-8.87, 7.55, 14.71], [-10.65, 1.88, 14.71], [-10.65, 6.92, 14.71], [-7.1, 4.41, 14.71], [-8.87, 9.44, 14.71], [-7.99, 10.06, 16.25], [-7.99, 5.03, 16.25], [-9.76, 2.52, 16.25], [-6.21, 7.55, 16.25], [-7.99, 1.88, 16.25], [-7.99, 6.92, 16.25], [-9.76, 4.41, 16.25], [-6.21, 9.44, 16.25], [-10.65, 10.06, 17.78], [-10.65, 5.03, 17.78], [-7.1, 2.52, 17.78], [-8.87, 7.55, 17.78], [-10.65, 1.88, 17.78], [-10.65, 6.92, 17.78], [-7.1, 4.41, 17.78], [-8.87, 9.44, 17.78], [-7.99, 10.06, 19.32], [-7.98, 5.03, 19.32], [-9.76, 2.51, 19.31], [-6.21, 7.55, 19.33], [-7.99, 1.88, 19.32], [-7.98, 6.91, 19.32], [-9.76, 4.4, 19.31], [-6.21, 9.44, 19.32], [-0.01, 10.06, 20.87], [-10.65, 5.03, 20.84], [-7.09, 2.51, 20.85], [-8.87, 7.55, 20.85], [-0.01, 1.88, 20.84], [-10.64, 6.92, 20.86], [-7.08, 4.4, 20.85], [-8.89, 9.44, 20.85], [-7.99, 10.04, 22.39], [-7.96, 5.03, 22.38], [-9.75, 2.5, 22.36], [-6.2, 7.55, 22.44], [-7.99, 1.88, 22.4], [-7.98, 6.9, 22.39], [-9.72, 4.38, 22.36], [-6.24, 9.43, 22.36], [-10.58, 10.06, 23.96], [-0.05, 4.96, 23.84], [-7.05, 2.61, 23.89], [-8.95, 7.47, 23.9], [-10.64, 1.85, 23.86], [-0.05, 6.82, 23.89], [-7.05, 4.48, 23.91], [-8.87, 9.33, 23.88], [-10.23, 7.43, 36.19], [-8.79, 0.41, 36.07], [-9.07, 0.4, 33.02], [-9.81, 7.47, 33.1], [-1.45, 1.37, 29.72], [-8.66, 0.39, 29.82], [-7.49, 9.83, 25.75], [-8.06, 5.66, 25.77], [-3.84, 5.42, 36.19], [-2.4, 8.46, 36.07], [-2.68, 8.45, 33.02], [-3.42, 5.46, 33.1], [-5.84, 9.44, 29.83], [-2.25, 8.44, 29.73], [-1.51, 7.12, 25.74], [-1.31, 4.21, 26.86], [-8.1, 3.4, 36.19], [-6.66, 6.45, 36.07], [-6.94, 6.43, 33.02], [-7.68, 3.45, 33.1], [-10.08, 7.46, 29.82], [-6.53, 6.48, 29.7], [-4.37, 4.53, 26.38], [-6.07, 2.28, 27.42], [-1.71, 1.39, 36.19], [-0.27, 4.44, 36.07], [-0.55, 4.42, 33.02], [-1.29, 1.43, 33.1], [-3.7, 5.47, 29.84], [-0.1, 4.47, 29.71], [-9.44, 2.62, 25.72], [-0.42, 9.81, 26.69], [-5.97, 9.44, 36.19], [-4.53, 2.42, 36.07], [-4.81, 2.41, 33.02], [-5.55, 9.48, 33.1], [-7.88, 3.4, 29.74], [-4.27, 2.42, 29.9], [-3.09, 0.95, 25.74], [-5.58, 7.4, 26.33]], "relaxed_positions_A": [[-2.47, 0.12, 7.25], [-2.86, 5.15, 7.26], [-4.24, 2.62, 7.28], [-1.08, 7.65, 7.28], [-2.68, 1.85, 7.01], [-2.65, 6.88, 7.02], [-4.42, 4.35, 7.09], [-0.91, 9.38, 7.09], [-5.31, 10.05, 8.53], [-5.35, 5.02, 8.53], [-1.78, 2.51, 8.5], [-3.55, 7.54, 8.5], [-5.35, 1.87, 8.55], [-5.3, 6.9, 8.55], [-1.77, 4.39, 8.55], [-3.56, 9.42, 8.55], [-2.65, 10.06, 10.11], [-2.68, 5.03, 10.11], [-4.44, 2.52, 10.12], [-0.89, 7.55, 10.12], [-2.66, 1.89, 10.09], [-2.67, 6.92, 10.09], [-4.45, 4.41, 10.1], [-0.87, 9.44, 10.1], [-5.32, 10.06, 11.64], [-5.33, 5.03, 11.64], [-1.78, 2.51, 11.63], [-3.55, 7.54, 11.63], [-5.33, 1.88, 11.64], [-5.32, 6.91, 11.64], [-1.78, 4.41, 11.64], [-3.55, 9.44, 11.64], [-2.66, 10.06, 13.17], [-2.66, 5.03, 13.17], [-4.44, 2.52, 13.17], [-0.89, 7.55, 13.17], [-2.66, 1.88, 13.17], [-2.66, 6.92, 13.17], [-4.44, 4.41, 13.17], [-0.89, 9.44, 13.17], [-5.32, 10.06, 14.71], [-5.32, 5.03, 14.71], [-1.77, 2.52, 14.71], [-3.55, 7.55, 14.71], [-5.32, 1.88, 14.71], [-5.32, 6.92, 14.71], [-1.77, 4.41, 14.71], [-3.55, 9.44, 14.71], [-2.66, 10.06, 16.25], [-2.66, 5.03, 16.25], [-4.44, 2.52, 16.25], [-0.89, 7.55, 16.25], [-2.66, 1.88, 16.25], [-2.66, 6.92, 16.25], [-4.44, 4.41, 16.25], [-0.89, 9.44, 16.25], [-5.32, 10.06, 17.78], [-5.32, 5.03, 17.78], [-1.77, 2.52, 17.78], [-3.55, 7.55, 17.78], [-5.32, 1.88, 17.78], [-5.32, 6.92, 17.78], [-1.77, 4.41, 17.78], [-3.55, 9.44, 17.78], [-2.66, 10.06, 19.32], [-2.66, 5.03, 19.33], [-4.44, 2.51, 19.32], [-0.89, 7.55, 19.32], [-2.66, 1.89, 19.31], [-2.66, 6.91, 19.32], [-4.43, 4.41, 19.32], [-0.89, 9.43, 19.33], [-5.32, 0.0, 20.85], [-5.31, 5.03, 20.87], [-1.78, 2.52, 20.85], [-3.56, 7.54, 20.85], [-5.31, 1.89, 20.86], [-5.33, 6.91, 20.88], [-1.77, 4.41, 20.88], [-3.54, 9.43, 20.86], [-2.69, 0.01, 22.42], [-2.66, 5.02, 22.46], [-4.45, 2.52, 22.44], [-0.9, 7.53, 22.39], [-2.68, 1.87, 22.37], [-2.66, 6.92, 22.39], [-4.42, 4.41, 22.41], [-0.9, 9.42, 22.46], [-5.43, 0.11, 23.88], [-5.3, 5.07, 23.91], [-1.73, 2.45, 23.87], [-3.54, 7.66, 23.88], [-5.38, 1.93, 23.91], [-5.22, 6.93, 23.95], [-1.72, 4.29, 23.92], [-3.66, 9.52, 23.93], [-7.8, 0.12, 7.25], [-8.18, 5.15, 7.26], [-9.57, 2.62, 7.28], [-6.41, 7.65, 7.28], [-8.0, 1.85, 7.01], [-7.97, 6.88, 7.02], [-9.75, 4.35, 7.09], [-6.23, 9.38, 7.09], [-10.63, 10.05, 8.53], [-0.02, 5.02, 8.53], [-7.1, 2.51, 8.5], [-8.87, 7.54, 8.5], [-0.02, 1.87, 8.55], [-10.63, 6.9, 8.55], [-7.1, 4.39, 8.55], [-8.88, 9.42, 8.55], [-7.98, 10.06, 10.11], [-8.0, 5.03, 10.11], [-9.76, 2.52, 10.12], [-6.21, 7.55, 10.12], [-7.98, 1.89, 10.09], [-7.99, 6.92, 10.09], [-9.78, 4.41, 10.1], [-6.2, 9.44, 10.1], [-10.65, 10.06, 11.64], [-0.0, 5.03, 11.64], [-7.1, 2.51, 11.63], [-8.87, 7.54, 11.63], [-0.0, 1.88, 11.64], [-10.65, 6.91, 11.64], [-7.1, 4.41, 11.64], [-8.87, 9.44, 11.64], [-7.99, 10.06, 13.17], [-7.99, 5.03, 13.17], [-9.76, 2.52, 13.17], [-6.21, 7.55, 13.17], [-7.99, 1.88, 13.17], [-7.99, 6.92, 13.17], [-9.76, 4.41, 13.17], [-6.21, 9.44, 13.17], [-10.65, 10.06, 14.71], [-10.65, 5.03, 14.71], [-7.1, 2.52, 14.71], [-8.87, 7.55, 14.71], [-10.65, 1.88, 14.71], [-10.65, 6.92, 14.71], [-7.1, 4.41, 14.71], [-8.87, 9.44, 14.71], [-7.99, 10.06, 16.25], [-7.99, 5.03, 16.25], [-9.76, 2.52, 16.25], [-6.21, 7.55, 16.25], [-7.99, 1.88, 16.25], [-7.99, 6.92, 16.25], [-9.76, 4.41, 16.25], [-6.21, 9.44, 16.25], [-10.65, 10.06, 17.78], [-10.65, 5.03, 17.78], [-7.1, 2.52, 17.78], [-8.87, 7.55, 17.78], [-10.65, 1.88, 17.78], [-10.65, 6.92, 17.78], [-7.1, 4.41, 17.78], [-8.87, 9.44, 17.78], [-7.99, 10.06, 19.32], [-7.98, 5.03, 19.32], [-9.76, 2.51, 19.31], [-6.21, 7.55, 19.33], [-7.99, 1.88, 19.32], [-7.98, 6.91, 19.32], [-9.76, 4.4, 19.32], [-6.21, 9.44, 19.32], [-0.01, 10.05, 20.88], [-10.65, 5.03, 20.84], [-7.08, 2.5, 20.86], [-8.87, 7.55, 20.86], [-0.01, 1.87, 20.84], [-10.64, 6.91, 20.85], [-7.08, 4.4, 20.85], [-8.89, 9.44, 20.85], [-7.99, 10.04, 22.39], [-7.96, 5.04, 22.38], [-9.74, 2.49, 22.35], [-6.2, 7.55, 22.44], [-7.99, 1.87, 22.4], [-7.98, 6.9, 22.39], [-9.71, 4.38, 22.35], [-6.23, 9.43, 22.36], [-10.57, 10.05, 23.98], [-0.01, 4.95, 23.83], [-7.07, 2.62, 23.91], [-8.94, 7.45, 23.9], [-10.62, 1.83, 23.85], [-0.06, 6.81, 23.9], [-7.07, 4.5, 23.92], [-8.85, 9.32, 23.89], [-10.2, 7.56, 36.18], [-8.76, 0.54, 36.07], [-9.04, 0.52, 33.02], [-9.78, 7.6, 33.09], [-1.43, 1.51, 29.78], [-8.64, 0.5, 29.81], [-7.49, 9.79, 25.75], [-8.03, 5.66, 25.78], [-3.81, 5.55, 36.18], [-2.37, 8.59, 36.07], [-2.66, 8.57, 33.02], [-3.39, 5.59, 33.09], [-5.8, 9.59, 29.82], [-2.26, 8.58, 29.81], [-1.51, 7.18, 25.71], [-1.56, 4.23, 26.49], [-8.07, 3.53, 36.18], [-6.63, 6.58, 36.07], [-6.91, 6.56, 33.02], [-7.65, 3.57, 33.09], [-10.09, 7.55, 29.83], [-6.58, 6.59, 29.71], [-4.54, 4.47, 26.45], [-6.15, 2.09, 27.6], [-1.68, 1.52, 36.18], [-0.24, 4.56, 36.07], [-0.53, 4.55, 33.02], [-1.26, 1.56, 33.09], [-3.73, 5.66, 29.75], [-0.16, 4.56, 29.63], [-9.44, 2.64, 25.65], [-0.45, 9.81, 26.66], [-5.94, 9.57, 36.18], [-4.5, 2.55, 36.07], [-4.78, 2.54, 33.02], [-5.52, 9.61, 33.09], [-7.92, 3.54, 29.8], [-4.23, 2.59, 29.94], [-3.13, 0.93, 25.75], [-5.59, 7.42, 26.3]], "largest_force_eV_per_A": 0.077}, "notes_on_the_results": {"warnings": ["Bi has few states at its Fermi level, which its faces, strain or doping can therefore move, and it's calculated without spin–orbit coupling.", "The joined cell has rearranged, moving an atom of Bi in Bi by 3.0 Å, and another search could end elsewhere.", "The crystals have begun to react or mix, and the values include that. These atoms have lost at least half of their shortest bonds to their own crystal, and are bonded to the other: 1 Bi of Bi (from Bi to C)."]}, "run_times": ["structure search with the learned potential PET-MAD and D3 (232 atoms): 509 s on 16 vCPUs (Intel Xeon).", "r²SCAN+rVV10 potentials and edges of a bulk crystal in our DFT code (8 atoms): 9 s on 16 vCPUs (AMD EPYC).", "HSE06 band edges of a bulk crystal in our DFT code (8 atoms): 6 s on 16 vCPUs (AMD EPYC).", "r²SCAN+rVV10 relaxation of a slab in our DFT code, 3 runs (40 to 232 atoms): 78 to 435 s each on 16 vCPUs (AMD EPYC, Intel Xeon).", "r²SCAN+rVV10 single point of a slab in our DFT code (232 atoms): 354 s on 60 vCPUs (Intel Xeon).", "r²SCAN+rVV10 single point of a slab in our DFT code, 2 runs (40 to 192 atoms): 96 to 332 s each on 16 vCPUs (Intel Xeon)."]}